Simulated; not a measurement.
{"formula": "Mg31ZnO32", "space_group": "Pm-3m", "property": "lattice thermal conductivity", "of": {"temperature_K": 600}, "method": {"name": "the phonons' Boltzmann equation with three-phonon, four-phonon and isotope scattering, and wave-like tunnelling between branches, on forces from r²SCAN", "program": "The DFT code, phono3py 4.13 and FourPhonon 1.3, with our own scripts for the force constants", "known_error": "In our test of r²SCAN near 300 K on 44 crystals that are bonded in three dimensions, it lay typically 13% above single crystals' measured values and 50% above polycrystals', and one in ten was off by a factor of 2."}, "notes": ["Mg and Zn are ordered here on sites with like surroundings, over which a real sample may mix them at random. The conductivity is the ordered model's. Scattering by disorder is left out, so the disordered alloy's may be several times lower, above all where it mixes unlike masses.", "The conductivity is a mean over directions, for the perfect lattice as it is at 0 K, whether or not that survives to this temperature.", "The force constants were fitted to the forces in 22 randomly displaced supercells, with Born charges found by perturbation theory with r²SCAN.", "The strongest bonds set the cubic forces' share, which says little of a loosely held atom.", "The carriers' medians are weighted by the heat that each mode carries, and that of the free path needn't be the product of the other two. These medians follow whichever modes still carry the heat, so more scattering can raise them.", "Branches are counted from the lowest at each wavevector.", "The phonons' mesh has 125 wavevectors, and a listed mode's share of the heat is that of all its equivalent wavevectors together. The modes nearest Γ also stand for the longer waves that the mesh misses, so their shares, and those of the lowest frequencies, depend on the mesh.", "Tunnelling between branches is in the conductivity, and is left out of the shares of the heat and of the medians.", "The grains' walls are taken to scatter every phonon.", "This cell is nearly made up of copies of a smaller one, whose branches it folds together, so tunnelling's share isn't settled. In our test, on structures that a learned potential relaxed and with its forces, practically pure MgO, Si and AlN in cells of 16 to 64 atoms got 11 to 25% less conductivity than in their own cells, and up to 22% of it counted as tunnelling, against under 1%.", "An element's sites are numbered in the order in which the structure lists them.", "Wavevectors q are in the reciprocal axes of the conventional cell.", "The remaining notes are on the crystal's structure and ground state.", "The gap in r²SCAN is typically 20 to 30% too narrow, by our tests."], "values": {"conductivity_W_per_m_K": 17, "isotopically_pure_conductivity_W_per_m_K": 17, "conductivity_in_100_nm_grains_W_per_m_K": 10, "frequency_below_which_heat_is_carried_in_100_nm_grains_cm-1": {"50%": 219, "90%": 451}, "percent_of_heat_by_the_lowest_three_branches_in_100_nm_grains": 41, "lattice_thermal_diffusivity_mm2_per_s": 4.0, "isochoric_heat_capacity_MJ_per_m3_K": 4.11, "heat_carriers": {"median_free_path_nm": 65, "median_speed_km_per_s": 6.2, "median_lifetime_ps": 11, "percent_of_heat_capacity_that_carries_half_the_heat": 0.16}, "frequency_below_which_heat_is_carried_cm-1": {"50%": 72, "90%": 377}, "percent_of_heat_by_frequency_cm-1": {"0 to 100": 56, "100 to 150": 14, "150 to 200": 2, "200 to 250": 6, "250 to 300": 5, "300 to 350": 5, "350 to 400": 4, "400 to 450": 3, "450 to 500": 3, "over 500": 2}, "percent_of_heat_by_branch": {"1": 22, "2": 39, "3": 8, "4": 1, "5": 1, "6": 0, "7 to 192": 29}, "modes_that_carry_the_most_heat": [{"branch": 2, "at": "q = (1/5, 0, 0)", "equivalent_wavevectors": 6, "frequency_cm-1": 51, "speed_km_per_s": 6.3, "lifetime_ps": 84, "percent_of_heat": 16.4}, {"branch": 1, "at": "q = (1/5, 0, 0)", "equivalent_wavevectors": 6, "frequency_cm-1": 51, "speed_km_per_s": 6.3, "lifetime_ps": 84, "percent_of_heat": 16.4}, {"branch": 2, "at": "q = (1/5, 1/5, 0)", "equivalent_wavevectors": 12, "frequency_cm-1": 72, "speed_km_per_s": 6.3, "lifetime_ps": 41, "percent_of_heat": 14.0}, {"branch": 2, "at": "q = (2/5, 1/5, 0)", "equivalent_wavevectors": 24, "frequency_cm-1": 111, "speed_km_per_s": 5.8, "lifetime_ps": 9.6, "percent_of_heat": 4.3}, {"branch": 3, "at": "q = (1/5, 1/5, 0)", "equivalent_wavevectors": 12, "frequency_cm-1": 108, "speed_km_per_s": 9.2, "lifetime_ps": 4.9, "percent_of_heat": 3.5}, {"branch": 3, "at": "q = (1/5, 0, 0)", "equivalent_wavevectors": 6, "frequency_cm-1": 72, "speed_km_per_s": 8.9, "lifetime_ps": 6.6, "percent_of_heat": 2.6}, {"branch": 1, "at": "q = (2/5, 0, 0)", "equivalent_wavevectors": 6, "frequency_cm-1": 99, "speed_km_per_s": 5.8, "lifetime_ps": 16, "percent_of_heat": 1.8}, {"branch": 2, "at": "q = (2/5, 0, 0)", "equivalent_wavevectors": 6, "frequency_cm-1": 99, "speed_km_per_s": 5.8, "lifetime_ps": 16, "percent_of_heat": 1.8}], "heat_capacity_weighted_anharmonic_linewidth_percent_of_frequency": 2.2, "cubic_forces_at_classical_thermal_displacements_percent_of_harmonic": 17, "four_phonon_percent_of_heat_carrying_phonons_scattering": 12, "tunnelling_percent_of_conductivity": null}, "structure": {"cell": {"a": 8.413}, "sites": [["Mg", "1a", 0, 0, 0], ["Mg", "3c", 0, 0.5, 0.5], ["Mg", "3d", 0.5, 0, 0], ["Mg", "12i", 0, 0.2501, 0.2501], ["Mg", "12j", 0.5, 0.2501, 0.2501], ["Zn", "1b", 0.5, 0.5, 0.5], ["O", "6e", 0.2499, 0, 0], ["O", "6f", 0.2472, 0.5, 0.5], ["O", "8g", 0.2502, 0.2502, 0.2502], ["O", "12h", 0.2498, 0.5, 0]], "relaxed_in": "r²SCAN", "starting_structure": "a guess, made by putting other elements into another crystal's structure, and relaxing or resizing it with learned potentials"}, "ground_state": {"method": "r²SCAN", "program": "dft", "energy_above_hull_meV_per_atom": 3, "magnetic_order": "none"}, "notes_on_the_results": {"notes": ["The conductivity would be 13% higher without four-phonon scattering, and unchanged in the relaxation-time approximation.", "Our own correction for the longest sound waves, which phono3py's mesh samples poorly, gives 16% of the conductivity.", "Tunnelling isn't calculated again for the mean values without four-phonon scattering, with one isotope of each element and in grains, but is held at 4.1 W/(m K).", "By the fitted force constants, the lowest optical mode at Γ is 166 cm⁻¹, with 81% of its kinetic energy on Zn and 13% on Mg; and the lowest mode of the waves that double the cell, at X, is 118 cm⁻¹, moving the atoms mostly across the wavevector, with 47% of its kinetic energy on Mg (26% on Mg5 and 12% on Mg4), 30% on O (11% on O4 and 10% on O2) and 24% on Zn.", "A separate calculation of its harmonic spectrum, by frozen waves, found no imaginary mode at its own wavevectors."]}, "run_times": {"this_property": ["Drawing of randomly displaced supercells: 4 s on 4 vCPUs (Intel Xeon).", "r²SCAN single point, 26 runs: from 16 s (256 atoms, 1 k-point) to 2.0 min (320 atoms, 4 k-points) on 16 vCPUs (AMD EPYC), summing to 14 min.", "r²SCAN DFPT permittivity and Born charges with their ground state (64 atoms, 3×3×3 k-mesh, further k-points of its own for the field's response): 41 s on 16 vCPUs (AMD EPYC).", "phono3py and FourPhonon, phonon Boltzmann transport with three-phonon scattering and randomly sampled four-phonon processes, after a fit of force constants to given forces (64 atoms, 125 three-phonon q-points): 6.0 min on 16 vCPUs (AMD EPYC).", "Together these used 5.7 vCPU-hours."]}}